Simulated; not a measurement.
{"formula": "ZnMn4Se8", "space_group": "F-43m", "property": "plasma frequency and Fermi velocity", "method": {"name": "r²SCAN", "program": "The DFT code and BoltzTraP2 26.3.1", "known_error": "In our tests on 28 metals, its plasma frequencies missed the measured ones by 13% in the median and were mostly too high, most of all in the magnets Fe and FeSn, at 1.7 and 2.6 times the measured."}, "notes": ["BoltzTraP2 interpolated the bands from 35 irreducible k-points. The sums over the Fermi surface are at 300 K, without spin–orbit coupling. The plasma frequency is Drude's, unscreened. All electrons are taken to have one mean free path λ, which isn't calculated. Correlations that make electrons heavier are left out.", "These are the figures of the magnetic order that is given, and can change much with that order.", "The remaining notes are on the crystal's structure and ground state.", "Without a U, r²SCAN can turn an insulating sulfide or selenide with moments into a metal, as r²SCAN did GaV₄S₈ in our tests, though most such metals had no gap in HSE06 either.", "r²SCAN can give a metal moments that are too large, or that the real one lacks, and can choose the wrong order."], "caution": "The crystal's structure or ground state is in some doubt; see the notes after the results.", "structure": {"cell": {"a": 10.438}, "sites": [["Zn", "4a", 0, 0, 0], ["Mn", "16e", 0.3809, 0.3809, 0.3809], ["Se", "16e", 0.1344, 0.1344, 0.1344], ["Se", "16e", 0.6201, 0.6201, 0.6201]], "relaxed_in": "r²SCAN", "starting_structure": "a guess, made by putting other elements into a known structure and scaling its cell"}, "values": {"plasma_frequency_eV": 2.2, "rms_fermi_velocity_1e5_m_per_s": 3.35, "resistivity_times_mean_free_path_1e-16_ohm_m2": 37.8, "spin_polarisation_of_current_percent": 100}, "ground_state": {"method": "r²SCAN", "program": "dft", "energy_above_hull_meV_per_atom": 22, "magnetic_order": "ferromagnetic"}, "notes_on_the_results": {"notes": ["The mean plasma frequency is 2.20 eV for the majority spin and 0.00 eV for the minority spin, which add in squares. In these sums the two spins have 0.36 and 0.00 states per eV and atom. With one relaxation time, the current's spin polarisation is 100%, in favour of the majority spin.", "The remaining notes are on the crystal's structure and ground state.", "The Mn ions lie on a symmetry axis and, by a rough count from the net moment, may have their d level partly filled, and no run started from a Jahn–Teller distortion that alternates from ion to ion. So r²SCAN could have missed a gap that needs such a distortion, or an order of the orbitals or charges."]}, "run_times": {"this_property": ["r²SCAN single point with band energies, 3 runs (13 atoms, 7×7×7 k-mesh, spin-polarised): from 31 s (bands at 35 k-points) to 2.2 min (bands at 320 k-points) on 16 vCPUs (Intel Xeon), summing to 3.3 min.", "BoltzTraP2, band interpolation and Boltzmann transport, 2 runs (13 atoms, 12 bands): 6 s (20 irreducible k-points) and 6 s (35 irreducible k-points) on 4 vCPUs (AMD EPYC).", "Together these used 54 vCPU-minutes."]}}